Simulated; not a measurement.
{"formula": "AgCd2GaTe4", "space_group": "I-42m", "property": "band gap", "method": {"name": "HSE06, without phonons or spin–orbit coupling, but for the values that name the coupling", "program": "dft", "known_error": "In our tests on 80 compounds of Cu or Ag, HSE06 missed the measured gap by 0.35 eV on average, and was usually too narrow."}, "notes": ["The change that spin–orbit coupling makes to the gap is from HSE06 made self-consistent with it."], "structure": {"cell": {"a": 6.426, "c": 12.538}, "sites": [["Ag", "2a", 0, 0, 0], ["Cd", "4d", 0, 0.5, 0.25], ["Ga", "2b", 0, 0, 0.5], ["Te", "8i", 0.2396, 0.2396, 0.3823]], "relaxed_in": "r²SCAN+rVV10", "starting_structure": "a guess, made by putting other elements into another crystal's structure, and relaxing or resizing it with learned potentials"}, "values": {"band_gap_eV": 1.4, "gap_type": "direct", "valence_top_at": "Γ", "conduction_bottom_at": "Γ", "least_direct_gap_eV": 1.4, "band_gap_with_spin_orbit_eV": 1.15, "least_direct_gap_with_spin_orbit_eV": 1.15}, "ground_state": {"method": "r²SCAN+rVV10", "program": "dft", "energy_above_hull_meV_per_atom": 6, "band_gap_eV": 0.96, "band_gap_with_spin_orbit_eV": 0.76, "magnetic_order": "none"}, "run_times": {"this_property": ["HSE06 single point with band energies (8 atoms, 75 k-points, bands at 1 k-point): 39 s on 16 vCPUs (AMD EPYC).", "HSE06 single point, 2 runs (8 atoms): 27 s (16 k-points) and 36 s (75 k-points) on 16 vCPUs.", "HSE06+SOC single point (8 atoms, 16 k-points): 67 s on 16 vCPUs (AMD EPYC).", "Together these used 45 vCPU-minutes."]}}